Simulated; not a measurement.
{"formula": "Sr3MoO6", "space_group": "P1", "property": "band gap", "method": {"name": "HSE06, without phonons or spin–orbit coupling, but for the values that name the coupling", "program": "dft", "known_error": "In our tests on 25 oxides of early transition metals to which it gave 2 to 4 eV, HSE06 missed the measured gap, mostly an edge of absorption, by 0.4 eV on average, and was usually too wide."}, "notes": ["Coordinates of k are in the reciprocal axes of the conventional cell."], "structure": {"cell": {"a": 10.092, "b": 10.104, "c": 10.14, "alpha": 80.57, "beta": 71.43, "gamma": 60.53}, "sites": [["Sr", "1a", 0, 0, 0], ["Sr", "1a", 0.0134, 0.078, 0.6509], ["Sr", "1a", 0.0452, 0.3883, 0.6895], ["Sr", "1a", 0.1023, 0.7273, 0.4807], ["Sr", "1a", 0.1827, 0.0418, 0.2581], ["Sr", "1a", 0.3065, 0.3403, 0.9826], ["Sr", "1a", 0.3205, 0.6699, 0.1056], ["Sr", "1a", 0.3454, 0.7412, 0.7225], ["Sr", "1a", 0.4223, 0.045, 0.4938], ["Sr", "1a", 0.437, 0.4018, 0.604], ["Sr", "1a", 0.5529, 0.3268, 0.2232], ["Sr", "1a", 0.5949, 0.9639, 0.1206], ["Sr", "1a", 0.6321, 0.7104, 0.9087], ["Sr", "1a", 0.7012, 0.0088, 0.7043], ["Sr", "1a", 0.7302, 0.6817, 0.5554], ["Sr", "1a", 0.8141, 0.3414, 0.4299], ["Sr", "1a", 0.8986, 0.3876, 0.0583], ["Sr", "1a", 0.9283, 0.688, 0.2121], ["Mo", "1a", 0.0023, 0.6915, 0.8527], ["Mo", "1a", 0.1774, 0.3593, 0.342], ["Mo", "1a", 0.3407, 0.041, 0.8456], ["Mo", "1a", 0.5012, 0.693, 0.3498], ["Mo", "1a", 0.6673, 0.3584, 0.856], ["Mo", "1a", 0.8419, 0.0249, 0.3414], ["O", "1a", 0.0121, 0.5463, 0.4327], ["O", "1a", 0.0485, 0.3806, 0.2269], ["O", "1a", 0.0594, 0.8607, 0.2405], ["O", "1a", 0.074, 0.4765, 0.8828], ["O", "1a", 0.08, 0.2455, 0.4724], ["O", "1a", 0.1064, 0.7032, 0.9746], ["O", "1a", 0.1827, 0.155, 0.9936], ["O", "1a", 0.1859, 0.6327, 0.693], ["O", "1a", 0.2191, 0.0685, 0.7256], ["O", "1a", 0.2706, 0.4579, 0.1992], ["O", "1a", 0.2891, 0.3403, 0.4696], ["O", "1a", 0.3103, 0.8547, 0.472], ["O", "1a", 0.3171, 0.8637, 0.9295], ["O", "1a", 0.3512, 0.1651, 0.2607], ["O", "1a", 0.3896, 0.195, 0.7428], ["O", "1a", 0.3872, 0.5871, 0.3521], ["O", "1a", 0.4465, 0.8023, 0.1862], ["O", "1a", 0.4565, 0.4838, 0.8423], ["O", "1a", 0.5087, 0.9925, 0.9217], ["O", "1a", 0.5223, 0.8833, 0.6982], ["O", "1a", 0.5544, 0.5842, 0.5242], ["O", "1a", 0.6065, 0.2251, 0.9815], ["O", "1a", 0.6175, 0.802, 0.347], ["O", "1a", 0.616, 0.4784, 0.0183], ["O", "1a", 0.6489, 0.1888, 0.434], ["O", "1a", 0.6898, 0.5295, 0.2605], ["O", "1a", 0.7192, 0.2532, 0.6901], ["O", "1a", 0.7415, 0.4992, 0.7439], ["O", "1a", 0.7758, -0.0024, 0.1997], ["O", "1a", 0.8043, 0.8816, 0.4608], ["O", "1a", 0.8222, 0.7178, 0.0103], ["O", "1a", 0.881, 0.7071, 0.73], ["O", "1a", 0.8867, 0.2436, 0.8678], ["O", "1a", 0.8933, 0.1761, 0.2202], ["O", "1a", 0.9396, 0.9054, 0.8135], ["O", "1a", 0.9563, 0.0318, 0.4573]], "relaxed_in": "r²SCAN", "starting_structure": "a guess, made by putting other elements into another crystal's structure, and relaxing or resizing it with learned potentials"}, "values": {"band_gap_eV": 3.66, "gap_type": "indirect, but nearly direct", "valence_top_at": "Γ", "conduction_bottom_at": "zone-boundary point k = (0, 0.5, 0)", "least_direct_gap_eV": 3.67, "least_direct_gap_at": "zone-boundary point k = (0, 0.5, 0)", "band_gap_with_spin_orbit_eV": 3.65}, "ground_state": {"method": "r²SCAN", "program": "dft", "energy_above_hull_meV_per_atom": 0, "band_gap_eV": 2.65, "magnetic_order": "none"}, "notes_on_the_results": {"notes": ["The gap with spin–orbit coupling is HSE06's, less the 0.01 eV that the coupling takes from the gap in r²SCAN on this structure."]}, "run_times": {"this_property": ["HSE06 single point with band energies (60 atoms, 8 k-points, bands at 4 k-points): 1.8 min on 32 vCPUs (Intel Xeon).", "r²SCAN+SOC single point with band energies (60 atoms, 18 k-points, with a search for the band edges over many further k-points): 12 min on 16 vCPUs (AMD EPYC).", "Together these used 4.1 vCPU-hours.", "Of these, the runs added for a study of the band edges with spin–orbit coupling (methods run: r²SCAN+SOC) used 3.1 vCPU-hours.", "A calculation may also rest on runs that weren't added for it."]}}